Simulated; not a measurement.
{"series": "Ordered monolayers: R = dodecyl; bare monoclinic ZrO₂(001); 2.48 molecules per nm²", "what_changes": "the head", "about": "These values are gathered from the members' own records, and the series may have further members that aren't given here. A pair of members is compared in the methods that have both. The methods disagree on it if two put it in opposite orders, each by more than any stated margin, and it's otherwise too close to tell if one is within that margin. Signs are counted likewise. A percentage is null where the mean size is within the margin. Agreement between methods doesn't show that they're right.", "quantities": [{"quantity": "the energy of the equation, per molecule, in eV", "methods_and_checks": ["Plane-wave PAW DFT in VASP 6.6.1, at 0 K with no vibrations. rev-vdW-DF2 relaxed the structures, and r²SCAN+rVV10, optB88-vdW and BEEF-vdW are single points on those. These calculations missed our marks against measured monolayers, as their changes of work function are off by 69 to 87%, mostly too negative, and their energies are unchecked. A second, harder search of 55 random layers found a packing over 0.1 eV lower for 3 of them, by up to 0.3 eV (16%). It moved their changes of work function, which depend strongly on the packing, by about 0.14 eV (12%) on average, and by up to 1.6 eV."], "members": [{"member": "R–COOH → RCOO* + H*", "note": "One of the face's O has moved by 2.5 Å under the layer, and the values include that change of the face.", "rev-vdW-DF2": -3.12, "r²SCAN+rVV10": -3.4, "optB88-vdW": -3.66, "BEEF-vdW": -2.46}, {"member": "R–NH₂ → RNH₂*", "note": "One of the face's O has moved by 1.7 Å under the layer, and the values include that change of the face.", "rev-vdW-DF2": -2.36, "r²SCAN+rVV10": -2.46, "optB88-vdW": -2.82, "BEEF-vdW": -1.91}, {"member": "R–OH → RO* + H*", "note": "One of the face's O has moved by 1.6 Å under the layer, and the values include that change of the face.", "rev-vdW-DF2": -2.78, "r²SCAN+rVV10": -2.96, "optB88-vdW": -3.27, "BEEF-vdW": -2.26}, {"member": "R–PO(OH)₂ → RPO₃H* + H*", "note": "Protons moved as it relaxed. In each cell the molecules have given 4 to the face, where by the equation they give 2. The values are of the relaxed structure. One of the face's O has moved by 2.8 Å under the layer, and the values include that change of the face.", "rev-vdW-DF2": -4.34, "r²SCAN+rVV10": -4.77, "optB88-vdW": -4.89, "BEEF-vdW": -3.35}, {"member": "R–SO₃H → RSO₃* + H*", "note": "One of the face's O has moved by 2.1 Å under the layer, and the values include that change of the face.", "rev-vdW-DF2": -3.56, "r²SCAN+rVV10": -3.85, "optB88-vdW": -4.1, "BEEF-vdW": -3.01}], "agreement": {"margin": 0.1, "all methods": {"on_each_member's_sign": {"agree": 5, "disagree": 0}, "on_each_pair's_order": {"agree": 10, "disagree": 0}}, "r²SCAN+rVV10 against rev-vdW-DF2": {"on_each_member's_sign": {"agree": 5, "disagree": 0}, "on_each_pair's_order": {"agree": 10, "disagree": 0}, "mean_difference": -0.256, "mean_absolute_difference_as_percent_of_the_mean_size": 7.9, "mean_absolute_difference_in_changes_between_members_as_percent_of_their_mean_size": 16.2}, "optB88-vdW against rev-vdW-DF2": {"on_each_member's_sign": {"agree": 5, "disagree": 0}, "on_each_pair's_order": {"agree": 10, "disagree": 0}, "mean_difference": -0.516, "mean_absolute_difference_as_percent_of_the_mean_size": 16.0, "mean_absolute_difference_in_changes_between_members_as_percent_of_their_mean_size": 4.9}, "BEEF-vdW against rev-vdW-DF2": {"on_each_member's_sign": {"agree": 5, "disagree": 0}, "on_each_pair's_order": {"agree": 10, "disagree": 0}, "mean_difference": 0.634, "mean_absolute_difference_as_percent_of_the_mean_size": 19.6, "mean_absolute_difference_in_changes_between_members_as_percent_of_their_mean_size": 25.7}}}, {"quantity": "the change of work function, in eV", "methods_and_checks": ["Plane-wave PAW DFT in VASP 6.6.1, at 0 K with no vibrations. rev-vdW-DF2 relaxed the structures, and r²SCAN+rVV10, optB88-vdW and BEEF-vdW are single points on those. These calculations missed our marks against measured monolayers, as their changes of work function are off by 69 to 87%, mostly too negative, and their energies are unchecked. A second, harder search of 55 random layers found a packing over 0.1 eV lower for 3 of them, by up to 0.3 eV (16%). It moved their changes of work function, which depend strongly on the packing, by about 0.14 eV (12%) on average, and by up to 1.6 eV."], "members": [{"member": "R–COOH → RCOO* + H*", "note": "One of the face's O has moved by 2.5 Å under the layer, and the values include that change of the face.", "rev-vdW-DF2": -1.57, "r²SCAN+rVV10": -1.6, "optB88-vdW": -1.57, "BEEF-vdW": -1.51}, {"member": "R–NH₂ → RNH₂*", "note": "One of the face's O has moved by 1.7 Å under the layer, and the values include that change of the face.", "rev-vdW-DF2": -1.8, "r²SCAN+rVV10": -1.83, "optB88-vdW": -1.81, "BEEF-vdW": -1.8}, {"member": "R–OH → RO* + H*", "note": "One of the face's O has moved by 1.6 Å under the layer, and the values include that change of the face.", "rev-vdW-DF2": -1.19, "r²SCAN+rVV10": -1.17, "optB88-vdW": -1.19, "BEEF-vdW": -1.15}, {"member": "R–PO(OH)₂ → RPO₃H* + H*", "note": "Protons moved as it relaxed. In each cell the molecules have given 4 to the face, where by the equation they give 2. The values are of the relaxed structure. One of the face's O has moved by 2.8 Å under the layer, and the values include that change of the face.", "rev-vdW-DF2": -2.07, "r²SCAN+rVV10": -2.09, "optB88-vdW": -2.07, "BEEF-vdW": -1.99}, {"member": "R–SO₃H → RSO₃* + H*", "note": "One of the face's O has moved by 2.1 Å under the layer, and the values include that change of the face.", "rev-vdW-DF2": -1.39, "r²SCAN+rVV10": -1.38, "optB88-vdW": -1.39, "BEEF-vdW": -1.32}], "agreement": {"margin": 0.3, "all methods": {"on_each_member's_sign": {"agree": 5, "disagree": 0}, "on_each_pair's_order": {"agree": 6, "disagree": 0, "too_close_to_tell": 4}}, "r²SCAN+rVV10 against rev-vdW-DF2": {"on_each_member's_sign": {"agree": 5, "disagree": 0}, "on_each_pair's_order": {"agree": 6, "disagree": 0, "too_close_to_tell": 4}, "mean_difference": -0.01, "mean_absolute_difference_as_percent_of_the_mean_size": 1.4, "mean_absolute_difference_in_changes_between_members_as_percent_of_their_mean_size": 6.5}, "optB88-vdW against rev-vdW-DF2": {"on_each_member's_sign": {"agree": 5, "disagree": 0}, "on_each_pair's_order": {"agree": 6, "disagree": 0, "too_close_to_tell": 4}, "mean_difference": -0.002, "mean_absolute_difference_as_percent_of_the_mean_size": 0.1, "mean_absolute_difference_in_changes_between_members_as_percent_of_their_mean_size": 0.9}, "BEEF-vdW against rev-vdW-DF2": {"on_each_member's_sign": {"agree": 5, "disagree": 0}, "on_each_pair's_order": {"agree": 6, "disagree": 0, "too_close_to_tell": 4}, "mean_difference": 0.05, "mean_absolute_difference_as_percent_of_the_mean_size": 3.1, "mean_absolute_difference_in_changes_between_members_as_percent_of_their_mean_size": 8.8}}}]}